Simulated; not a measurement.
{"formula": "RaAg2GeSe4", "space_group": "I222", "property": "band gap", "method": {"name": "HSE06, without phonons or spin–orbit coupling, but for the values that name the coupling", "program": "dft", "known_error": "In our tests on 80 compounds of Cu or Ag, HSE06 missed the measured gap by 0.35 eV on average, and was usually too narrow."}, "notes": ["The change that spin–orbit coupling makes to the gap is from HSE06 made self-consistent with it.", "Coordinates of k are in the reciprocal axes of the conventional cell.", "The remaining notes are on the crystal's structure and ground state.", "Nearly all the compounds of Ra from which the hull is built are copies of like elements' compounds, so a missing competing phase is likelier than usual."], "values": {"band_gap_eV": 1.1, "gap_type": "direct", "valence_top_at": "zone-boundary point k = (0, 0, 1)", "conduction_bottom_at": "zone-boundary point k = (0, 0, 1)", "least_direct_gap_eV": 1.1, "band_gap_with_spin_orbit_eV": 1.1, "least_direct_gap_with_spin_orbit_eV": 1.1}, "structure": {"cell": {"a": 7.008, "b": 7.414, "c": 8.42}, "sites": [["Ag", "4i", 0, 0, 0.3184], ["Ra", "2b", 0.5, 0, 0], ["Ge", "2d", 0, 0.5, 0], ["Se", "8k", 0.1928, 0.3117, 0.8401]], "relaxed_in": "r²SCAN+rVV10", "starting_structure": "a guess, made by putting other elements into another crystal's structure, with its cell estimated from like compounds, by learned potentials and a fit to DFT's volumes"}, "ground_state": {"method": "r²SCAN+rVV10", "program": "dft", "energy_above_hull_meV_per_atom": 0, "band_gap_eV": 0.56, "band_gap_with_spin_orbit_eV": 0.56, "magnetic_order": "none"}, "notes_on_the_results": {"notes": ["The conduction bands are as low at Γ, to within 0.01 eV."]}, "run_times": {"this_property": ["HSE06 single point with band energies (8 atoms, 4×4×4 k-mesh, bands at 1 k-point): 26 s on 32 vCPUs (Intel Xeon).", "HSE06 single point (8 atoms, 16 k-points): 18 s on 16 vCPUs (Intel Xeon).", "HSE06+SOC single point (8 atoms, 16 k-points): 98 s on 32 vCPUs (Intel Xeon).", "Together these used 71 vCPU-minutes."]}}